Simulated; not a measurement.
{"material": "Fm-3m MgO(100) on P-4m2 HgCdTe₂(001) [zincblende (100)]", "family": "junctions of semiconductors and insulators", "design": {"substrate": "HgCdTe2", "film": "MgO", "fit": 1}, "method": "One abrupt interface between two stoichiometric slabs in vacuum, at 0 K, with the film strained to the substrate. Indices are on the axes of each space group's standard setting. Each crystal was relaxed beforehand in r²SCAN+rVV10 in VASP. The learned potential PET-MAD ranked its faces and endings, and with D3 chose the arrangement, and but for magnetic metals and some other magnets set the film's thinning and inner displacements and each slab's far face, which DFT holds as they are. r²SCAN+rVV10 in our DFT code (PAW, 480 eV, dipole correction) relaxed up to 6 Å on each side of the interface, and the same atoms of each slab alone, for up to three pairs of endings. The values are those of the pair with the highest work of separation less the cost of its two cuts, which is the potential's less what the bare slabs gain in DFT. Band edges are those of the unstrained bulk crystals in HSE06, plus any spin–orbit shift from r²SCAN in VASP, lined up by the atoms' potentials in each slab's middle, and followed to the interface along any field there.", "check_against_measurements": {"summary": "The valence offsets were compared with published measurements on 103 pairs, whatever face was measured, and the conduction offsets on 40, many of them derived from measured gaps. They were 0.91 and 0.93 eV off (root mean square). Half of the valence offsets were within 0.38 eV, but 19 missed by over 1 eV, and the worst by 3.9 eV. Sorted afterwards, those with a face that is said to be made neutral by a partly filled plane, or with a warning of a field, did no better than predicting no change, and those with a gap of over 6 eV were about 1.2 eV off. The work and the dipole are unchecked. About a fifth of the library was added after this comparison: most of its magnets, ordered alloys and semimetals, every crystal of over 24 atoms, and those with Pr, Nd or a noble gas.", "properties": {"valence offset": {"bar": "missed, with a mean error in a change of 0.92 eV, against a bar of 0.35 and 1.76 for predicting no change", "least_change_taken_as_resolved": "0.95 eV"}, "conduction offset": {"bar": "missed, with a mean error in a change of 0.70 eV, against a bar of 0.35 and 1.42 for predicting no change", "least_change_taken_as_resolved": "0.95 eV"}}}, "warnings": ["Spin–orbit coupling may close or invert HgCdTe₂'s gap, which these edges don't allow for, so they may be out by a few tenths of an eV.", "Under this face, HgCdTe₂'s ordered cell has planes with unlike shares of Hg and Cd, where a random alloy's are alike. So its bare levels and the values belong to this ordering and ending, and needn't be the alloy's.", "HgCdTe₂ is a small ordered cell, which stands for a crystal whose mixed atoms are usually disordered. Its gap and band edges may differ from a random one's by a few tenths of an eV.", "Nothing tests how far the two crystals would react in time, or whether this interface could be grown. Other faces, endings or oxygen contents can give very different values."], "caution": "Some of these results are doubtful; see the notes after them.", "substrate": {"formula": "HgCdTe2", "space_group": "P-4m2", "lattice_lengths_A": [4.609, 4.609, 6.555], "face": "(001)", "cells_in_the_ending": 2, "outer_planes_before_relaxing": "Hg, Te₂ at 1.6 Å", "on_the_relaxed_bare_face": "each element's outermost atom lies at a depth of 0.0 Å for Hg, 0.1 Å for Te and 1.8 Å for Cd", "hse06_gap_eV": 0.43, "r2scan_rvv10_gap_without_spin_orbit_coupling_eV": 0.29, "spin_orbit_coupling_included": true, "bare_ionisation_energy_eV": 5.08, "bare_electron_affinity_eV": 4.64}, "film": {"formula": "MgO", "space_group": "Fm-3m", "lattice_lengths_A": [4.185, 4.185, 4.185], "face": "(100)", "cells_in_the_ending": 1, "outer_planes_before_relaxing": "MgO, MgO at 2.1 Å", "on_the_relaxed_bare_face": "each element's outermost atom lies at a depth of 0.0 Å for O and 0.0 Å for Mg", "note": "The lattice lengths are the unstrained crystal's, and the bare levels the strained film's.", "hse06_gap_eV": 6.69, "r2scan_rvv10_gap_without_spin_orbit_coupling_eV": 5.78, "spin_orbit_coupling_included": false, "bare_ionisation_energy_eV": 6.24, "bare_electron_affinity_eV": -0.46}, "fit": "5 cells of MgO(100) on 2 of HgCdTe₂(001), with [031] along [110], in 42.5 Å² and 122 atoms; the film is strained by −1.5% and −1.5% in the plane and +1.1% along its normal", "values": {"valence_offset_eV": -1.23, "conduction_offset_eV": 5.03, "work_of_separation_J_per_m2": 0.3, "shortest_distance_across_A": 3.3, "interface_dipole_eV": -0.07, "alignment": "straddling (type I), with the lower conduction edge in HgCdTe₂ and the higher valence edge in HgCdTe₂"}, "standard_errors": {}, "definitions": {"valence_offset_eV": "The film's valence edge less the substrate's.", "conduction_offset_eV": "The film's conduction edge less the substrate's.", "work_of_separation_J_per_m2": "The energy to part the interface into two relaxed slabs, with the film still strained.", "shortest_distance_across_A": "The shortest distance between an atom of the substrate and one of the film.", "interface_dipole_eV": "How far joining raises the film's levels against the substrate's, from where a common vacuum level puts them."}, "search": ["the learned potential PET-MAD, with D3's dispersion, relaxed 32 placings, and has a work of separation of 0.45 J/m² for this one", "HgCdTe₂(001) is made neutral by a partly filled outer plane, and ends, before relaxing and in 2 cells of its face, in Hg, Te₂ at 1.6 Å", "MgO ends, before relaxing and in one cell of its face, in MgO, MgO at 2.1 Å", "HgCdTe₂'s indices are on its ordered cell's axes, and its (001) is the (100) face of its parent zincblende"], "other_endings": [], "bonding": "shortest distance across 3.30 Å (O–Hg, the film's atom first); contacts within 1.17 times their covalent radii and 0.7 Å of both atoms' shortest: none", "structure": {"cell_A": [[4.609, 4.609, 0.0], [-4.609, 4.609, 0.0], [0.0, 0.0, 57.6]], "symbols": "Hg Te Te Cd Cd Te Te Hg Hg Te Te Cd Cd Te Te Hg Hg Te Te Cd Cd Te Te Hg Hg Te Te Cd Cd Te Te Hg Mg O Mg O Mg O Mg O Mg O Mg O Mg O Mg O Mg O Mg O Mg O Mg O Mg O Mg O Mg O Mg O Mg O Mg O Mg O Mg O Mg O Mg O Mg O Mg O Mg O Mg O Mg O Mg O Mg O Mg O Mg O Mg O Mg O Mg O Mg O Mg O Mg O Mg O Mg O Mg O Mg O Mg O Mg O Mg O Mg O", "substrate_atoms": 32, "positions_from_the_learned_potential_A": [[0.0, 0.0, 7.1], [0.0, 6.58, 7.21], [-0.0, 2.63, 7.22], [-2.3, 6.91, 8.91], [2.3, 6.9, 8.91], [2.32, 4.6, 10.54], [-2.32, 4.6, 10.54], [0.0, 0.0, 12.19], [0.0, 4.61, 12.19], [-0.0, 6.91, 13.84], [0.0, 2.3, 13.84], [-2.3, 6.91, 15.47], [2.3, 6.91, 15.47], [2.3, 4.61, 17.1], [-2.3, 4.61, 17.1], [0.0, 0.0, 18.74], [0.0, 4.61, 18.74], [-0.0, 6.91, 20.39], [0.0, 2.3, 20.39], [-2.3, 6.91, 22.02], [2.3, 6.91, 22.02], [2.3, 4.61, 23.65], [-2.3, 4.61, 23.65], [0.0, 0.0, 25.3], [0.0, 4.61, 25.3], [-0.04, 6.89, 26.98], [0.01, 2.33, 26.98], [2.29, 2.3, 28.61], [2.28, 6.91, 28.51], [2.63, 4.65, 30.28], [-2.66, 4.56, 30.29], [-0.01, 4.58, 30.34], [3.13, 5.15, 50.49], [-0.56, 7.91, 50.5], [-0.56, 7.91, 48.38], [3.13, 5.15, 48.36], [0.36, 6.07, 46.27], [-0.56, 7.91, 46.25], [-0.56, 7.91, 44.15], [-3.32, 4.22, 44.15], [3.13, 5.15, 42.04], [-0.56, 7.91, 42.04], [-0.56, 7.91, 39.92], [2.21, 2.38, 39.92], [3.13, 5.15, 37.8], [-0.56, 7.91, 37.83], [-0.56, 7.92, 35.68], [3.13, 5.15, 35.72], [3.12, 5.14, 33.5], [-0.56, 7.91, 33.58], [-3.33, 4.23, 50.49], [2.2, 6.99, 50.5], [2.2, 6.99, 48.38], [-3.33, 4.22, 48.36], [3.13, 5.15, 46.27], [2.21, 6.99, 46.25], [2.21, 6.99, 44.15], [-0.56, 3.3, 44.15], [-3.32, 4.22, 42.04], [2.21, 6.99, 42.04], [2.21, 6.99, 39.92], [0.36, 6.07, 39.92], [-3.33, 4.22, 37.8], [2.21, 6.99, 37.83], [2.21, 6.99, 35.68], [-3.33, 4.22, 35.72], [-3.32, 4.23, 33.51], [2.21, 6.99, 33.59], [2.2, 2.38, 50.49], [-1.48, 5.15, 50.5], [-1.48, 5.15, 48.38], [2.2, 2.38, 48.36], [-0.56, 3.3, 46.27], [-1.48, 5.15, 46.25], [-1.48, 5.15, 44.15], [0.36, 6.07, 44.15], [2.21, 2.38, 42.04], [-1.48, 5.15, 42.04], [-1.48, 5.15, 39.92], [-3.32, 4.22, 39.92], [2.21, 2.38, 37.8], [-1.48, 5.15, 37.83], [-1.49, 5.15, 35.69], [2.2, 2.38, 35.72], [2.21, 2.38, 33.58], [-1.47, 5.15, 33.62], [0.36, 6.07, 50.49], [1.28, 4.23, 50.5], [1.28, 4.23, 48.38], [0.36, 6.07, 48.36], [2.21, 2.38, 46.27], [1.28, 4.22, 46.25], [1.28, 4.22, 44.15], [3.13, 5.15, 44.15], [0.36, 6.07, 42.04], [1.28, 4.22, 42.04], [1.28, 4.22, 39.92], [-0.56, 3.3, 39.92], [0.36, 6.07, 37.8], [1.29, 4.23, 37.83], [1.29, 4.23, 35.69], [0.36, 6.07, 35.73], [0.37, 6.08, 33.62], [1.27, 4.22, 33.61], [-0.56, 3.3, 50.49], [0.36, 1.46, 50.5], [0.36, 1.46, 48.38], [-0.56, 3.3, 48.36], [-3.32, 4.22, 46.27], [0.36, 1.46, 46.25], [0.36, 1.46, 44.15], [2.21, 2.38, 44.15], [-0.56, 3.3, 42.04], [0.36, 1.46, 42.04], [0.36, 1.46, 39.92], [3.13, 5.15, 39.92], [-0.56, 3.3, 37.8], [0.36, 1.46, 37.83], [0.36, 1.45, 35.68], [-0.56, 3.3, 35.73], [-0.57, 3.3, 33.62], [0.36, 1.47, 33.58]], "relaxed_positions_A": [[0.0, 0.0, 7.1], [0.0, 6.58, 7.21], [-0.0, 2.63, 7.22], [-2.3, 6.91, 8.91], [2.3, 6.9, 8.91], [2.32, 4.6, 10.54], [-2.32, 4.6, 10.54], [0.0, 0.0, 12.19], [0.0, 4.61, 12.19], [0.0, 6.91, 13.84], [0.0, 2.3, 13.84], [-2.3, 6.91, 15.47], [2.3, 6.91, 15.47], [2.3, 4.61, 17.1], [-2.3, 4.61, 17.1], [0.0, 0.0, 18.74], [0.0, 4.61, 18.74], [0.0, 6.91, 20.39], [0.0, 2.3, 20.39], [-2.3, 6.91, 22.02], [2.3, 6.91, 22.02], [2.3, 4.61, 23.65], [-2.3, 4.61, 23.65], [0.0, 0.0, 25.3], [0.0, 4.61, 25.3], [0.0, 6.9, 26.93], [0.04, 2.32, 26.94], [2.33, 2.29, 28.6], [2.32, 6.91, 28.53], [2.68, 4.63, 30.23], [-2.59, 4.57, 30.25], [0.05, 4.59, 30.51], [3.11, 5.15, 50.52], [-0.58, 7.91, 50.53], [-0.58, 7.91, 48.41], [3.11, 5.15, 48.39], [0.35, 6.07, 46.3], [-0.58, 7.91, 46.28], [-0.58, 7.91, 44.18], [-3.34, 4.23, 44.18], [3.11, 5.15, 42.07], [-0.58, 7.91, 42.07], [-0.58, 7.91, 39.95], [2.19, 2.38, 39.95], [3.11, 5.15, 37.83], [-0.58, 7.91, 37.83], [-0.58, 7.92, 35.7], [3.11, 5.15, 35.71], [3.11, 5.15, 33.56], [-0.58, 7.91, 33.58], [-3.34, 4.23, 50.52], [2.19, 6.99, 50.53], [2.19, 6.99, 48.41], [-3.34, 4.23, 48.39], [3.11, 5.15, 46.3], [2.19, 6.99, 46.28], [2.19, 6.99, 44.18], [-0.58, 3.3, 44.18], [-3.34, 4.23, 42.07], [2.19, 6.99, 42.07], [2.19, 6.99, 39.95], [0.35, 6.07, 39.95], [-3.34, 4.23, 37.83], [2.19, 6.99, 37.83], [2.19, 6.99, 35.71], [-3.34, 4.23, 35.71], [-3.34, 4.23, 33.57], [2.19, 6.99, 33.58], [2.19, 2.38, 50.52], [-1.5, 5.15, 50.53], [-1.5, 5.15, 48.41], [2.19, 2.38, 48.39], [-0.58, 3.3, 46.3], [-1.5, 5.15, 46.28], [-1.5, 5.15, 44.18], [0.35, 6.07, 44.18], [2.19, 2.38, 42.07], [-1.5, 5.15, 42.07], [-1.5, 5.15, 39.95], [-3.34, 4.23, 39.95], [2.19, 2.38, 37.83], [-1.5, 5.15, 37.83], [-1.5, 5.15, 35.71], [2.19, 2.38, 35.71], [2.19, 2.38, 33.6], [-1.49, 5.15, 33.59], [0.34, 6.07, 50.52], [1.27, 4.23, 50.53], [1.27, 4.23, 48.41], [0.34, 6.07, 48.39], [2.19, 2.38, 46.3], [1.27, 4.23, 46.28], [1.27, 4.23, 44.18], [3.11, 5.15, 44.18], [0.35, 6.07, 42.07], [1.27, 4.23, 42.07], [1.27, 4.23, 39.95], [-0.58, 3.3, 39.95], [0.35, 6.07, 37.83], [1.27, 4.23, 37.83], [1.27, 4.23, 35.71], [0.35, 6.07, 35.72], [0.35, 6.08, 33.64], [1.25, 4.23, 33.56], [-0.58, 3.31, 50.52], [0.34, 1.46, 50.53], [0.34, 1.46, 48.41], [-0.58, 3.31, 48.39], [-3.34, 4.23, 46.3], [0.34, 1.46, 46.28], [0.35, 1.46, 44.18], [2.19, 2.38, 44.18], [-0.58, 3.3, 42.07], [0.35, 1.46, 42.07], [0.35, 1.46, 39.95], [3.11, 5.15, 39.95], [-0.58, 3.3, 37.83], [0.35, 1.46, 37.83], [0.35, 1.46, 35.7], [-0.58, 3.3, 35.72], [-0.59, 3.3, 33.64], [0.35, 1.47, 33.57]], "largest_force_eV_per_A": 0.061}, "notes_on_the_results": {"known_limit": "Our DFT code often warns that a k-mesh, which is shifted off Γ, lacks the crystal's symmetry. For 107 bulk crystals with that warning, the HSE06 gaps were within 0.1 eV of VASP's. Its effect on the slabs is untested. ", "warnings": ["HgCdTe₂'s bare levels, and so the dipole, are those of its partly filled plane, and may be far from a real surface's. So may the line-up, where the crystals hardly bond.", "The joined cell has rearranged, moving an atom of Hg in HgCdTe₂ by 1.3 Å, and another search could end elsewhere.", "Alone, the slab of HgCdTe₂ has rearranged, moving an atom of Hg by 1.5 Å, much as in the joined cell. Its bare levels are that slab's, and the work is measured against it."]}, "run_times": ["structure search with the learned potential PET-MAD and D3 (122 atoms): 142 s on 16 vCPUs (Intel Xeon).", "r²SCAN+rVV10 potentials and edges of a bulk crystal in our DFT code, 2 runs (2 to 4 atoms): 4 to 6 s each on 16 vCPUs (AMD EPYC, Intel Xeon).", "HSE06 band edges of a bulk crystal in our DFT code, 2 runs (2 to 4 atoms): 4 to 8 s each on 16 vCPUs (AMD EPYC).", "r²SCAN+rVV10 relaxation of a slab in our DFT code, 3 runs (32 to 122 atoms): 51 to 1,554 s each on 16 vCPUs (AMD EPYC).", "r²SCAN+rVV10 single point of a slab in our DFT code, 3 runs (32 to 122 atoms): 30 to 370 s each on 16 vCPUs (AMD EPYC, Intel Xeon)."]}